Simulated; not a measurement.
{"formula": "TlMn3Se5", "space_group": "C2/m", "property": "magnetic ground state among collinear orders", "method": {"name": "r²SCAN", "program": "dft", "known_error": "On metals of V to Ni other than oxides and halides in our tests, it told rightly whether a magnet has a net moment or is an antiferromagnet in 82 of 96, made strong magnets' net moments 14% too large on average, and gave moments to 13 of 22 that have no magnetic order. Its competing phases and elements may have used any of our builds. Put on one zero, their energies agreed within 0.13 meV per atom in nine of ten, but about one magnetic run in fifty ended in another state."}, "notes": ["The moments are spins alone, and a site's is that within a sphere whose radius is about 0.4 of its atom's shortest bond.", "A label such as Mn1 counts that element's sites, in the structure's order.", "The values with spin–orbit coupling rest on a further run, with no atom moved and the spins started along c. All the others leave it out.", "The polarisation is averaged over about 0.1 eV.", "Without a U, r²SCAN can turn an insulating sulfide or selenide with moments into a metal, as r²SCAN did GaV₄S₈ in our tests, though most such metals had no gap in HSE06 either.", "r²SCAN can give a metal moments that are too large, or that the real one lacks, and can choose the wrong order.", "r²SCAN's large moments on Mn made several metals' volumes over 5% too large in our tests."], "caution": "Some of these results are doubtful; see the notes after them.", "values": {"magnetic_order": "ferromagnetic", "kind_of_order_is_decided_in_this_method": true, "net_moment_μB_per_formula_unit": 12.0, "magnetisation_T": 0.68, "site_moments_μB": {"Tl": 0.04, "Mn1": 3.95, "Mn2": 3.83, "Mn3": 3.94, "Mn4": 3.96, "Se1": -0.11, "Se2": -0.09, "Se3": -0.09, "Se4": -0.13, "Se5": -0.11}, "spin_polarisation_at_fermi_level_percent": 100, "whole_band_gap_of_the_insulating_spin_eV": 1.32, "with_spin_orbit": {"sizes_of_spin_moments_μB": {"Mn": {"from": 3.83, "to": 3.96}}, "net_spin_moment_μB_per_formula_unit": 12.0}, "without_it_on_the_same_k_points": {"sizes_of_spin_moments_μB": {"Mn": {"from": 3.83, "to": 3.96}}, "net_spin_moment_μB_per_formula_unit": 12.0}, "list_of_orders": [{"order": "parallel spins", "energy_meV_per_magnetic_atom": 0}, {"order": "spins opposed in none of the Mn3–Mn4 pairs at 3.23 Å, all of the Mn3–Mn3 pairs at 3.56 Å, none of the Mn2–Mn4 pairs at 3.64 Å, none of the Mn1–Mn4 pairs at 3.85 Å, none of the Mn2–Mn3 pairs at 4.68 Å and none of the Mn3–Mn4 pairs at 4.95 Å", "energy_meV_per_magnetic_atom": 26}, {"order": "spins opposed in all of the Mn3–Mn4 pairs at 3.23 Å, half of the Mn3–Mn3 pairs at 3.56 Å, half of the Mn2–Mn4 pairs at 3.64 Å, half of the Mn1–Mn4 pairs at 3.85 Å, half of the Mn2–Mn3 pairs at 4.68 Å and none of the Mn3–Mn4 pairs at 4.95 Å", "energy_meV_per_magnetic_atom": 45}]}, "structure": {"cell": {"a": 20.316, "b": 3.756, "c": 12.856, "beta": 122.69}, "sites": [["Tl", "4i", 0.2461, 0, 0.331], ["Mn", "2a", 0, 0, 0], ["Mn", "2c", 0, 0, 0.5], ["Mn", "4i", 0.3339, 0, 0.108], ["Mn", "4i", 0.4775, 0, 0.7213], ["Se", "4i", 0.0749, 0, 0.8898], ["Se", "4i", 0.1006, 0, 0.4328], ["Se", "4i", 0.2445, 0, 0.8741], ["Se", "4i", 0.4162, 0, 0.8459], ["Se", "4i", 0.4252, 0, 0.3492]], "relaxed_in": "r²SCAN", "starting_structure": "a guess, made by putting other elements into another crystal's structure, and relaxing or resizing it with learned potentials"}, "ground_state": {"method": "r²SCAN", "program": "dft", "energy_above_hull_meV_per_atom": 7}, "notes_on_the_results": {"notes": ["By their coarse meshes of k-points, the list's energies can be several meV off.", "This is the lowest state found from 27 collinear starts. The list's distances and energies, per Mn, are from rougher runs with fewer k-points, on the structure relaxed from parallel spins. With the two compared states relaxed and with the full k-points, the best other state lies 18.3 meV per Mn higher. The list leaves out further states, from +47 up.", "The best other state, which lay at +26 meV per Mn in the rougher runs, has relaxed into a structure that differs from the ground state's by a strain of up to 1.7% and shifts of up to 0.09 Å. A start with parallel spins that is relaxed from there reaches no clearly lower form.", "It is a half-metal, with its gap in the minority spin."]}}